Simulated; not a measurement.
{"series": "O in silicides, at vacancies", "what_changes": "the host", "about": "These values are gathered from the members' own records, and the series may have further members that aren't given here. A pair of members is compared in the methods that have both. The methods disagree on it if two put it in opposite orders, each by more than any stated margin, and it's otherwise too close to tell if one is within that margin. Signs are counted likewise. A percentage is null where the mean size is within the margin. Agreement between methods doesn't show that they're right.", "quantities": [{"quantity": "the static solution energy from the guest's element, with the removed atom going to its own pure element, in eV", "methods_and_checks": ["The guest's element is taken as O₂ gas. Calculated in VASP, in an ideal crystal, at r²SCAN's structures, which began from learned potentials' searches. The other methods are single points. We found no sound measurement for this sort of guest and host, so these values are unchecked."], "members": [{"member": "C49 TiSi₂ (Si site)", "note": "Si has 2 kinds of site, and its lowest vacancy found is on the Wyckoff site 4c with or without the guest.", "r²SCAN": -1.17, "r²SCAN+rVV10": -1.17, "PBEsol": -0.71, "RPBE": -0.74}, {"member": "C49 TiSi₂ (Ti site)", "r²SCAN": 1.22, "r²SCAN+rVV10": 1.19, "PBEsol": 1.2, "RPBE": 1.35}, {"member": "TiSi (Si site)", "r²SCAN": -1.7, "r²SCAN+rVV10": -1.75, "RPBE": -1.23}, {"member": "TiSi (Ti site)", "r²SCAN": 1.1, "r²SCAN+rVV10": 1.08, "PBEsol": 1.06, "RPBE": 1.3}, {"member": "TiSi₂ (Si site)", "r²SCAN": -0.59, "r²SCAN+rVV10": -0.58, "PBEsol": -0.14, "RPBE": -0.09}, {"member": "TiSi₂ (Ti site)", "r²SCAN+rVV10": 1.5, "PBEsol": 1.62, "RPBE": 1.76}, {"member": "Ti₅Si₃ (Si site)", "note": "The guest is hardly bound, or repelled, at the places tried near that vacancy, and one further off may bind it more.", "r²SCAN": -0.87, "r²SCAN+rVV10": -0.89, "PBEsol": -0.71, "RPBE": -0.5}, {"member": "Ti₅Si₃ (Ti site)", "note": "Ti has 2 kinds of site, and its lowest vacancy found is on the Wyckoff site 4d alone, and on the site 6g with the guest, so the binding energy includes that move. The guest is hardly bound, or repelled, at the places tried near that vacancy, and one further off may bind it more.", "r²SCAN": -2.23, "r²SCAN+rVV10": -2.27, "PBEsol": -2.08, "RPBE": -1.66}, {"member": "VSi₂ (Si site)", "r²SCAN": 0.4, "r²SCAN+rVV10": 0.39, "PBEsol": 0.67, "RPBE": 0.8}, {"member": "VSi₂ (V site)", "r²SCAN": 1.65, "r²SCAN+rVV10": 1.6, "PBEsol": 1.52, "RPBE": 1.83}, {"member": "CoSi (Co site)", "note": "Its own record lists a doubt.", "r²SCAN": 0.77, "r²SCAN+rVV10": 0.72, "PBEsol": 1.05, "RPBE": 1.24}, {"member": "CoSi (Si site)", "note": "Its own record lists a doubt.", "r²SCAN": 1.88, "r²SCAN+rVV10": 1.9, "PBEsol": 2.2, "RPBE": 2.1}, {"member": "CoSi₂ (Co site)", "note": "In the lowest interstitial at least one of the host's atoms has left its own site, which may take a high barrier. The values assume that such an atom stays near, though it may go off altogether and leave the guest with a vacancy. Its own record lists a doubt.", "r²SCAN": -0.16, "r²SCAN+rVV10": -0.23, "PBEsol": 0.16, "RPBE": 0.34}, {"member": "CoSi₂ (Si site)", "note": "In the lowest interstitial at least one of the host's atoms has left its own site, which may take a high barrier. The values assume that such an atom stays near, though it may go off altogether and leave the guest with a vacancy. Its own record lists a doubt.", "r²SCAN": 0.88, "r²SCAN+rVV10": 0.89, "PBEsol": 1.06, "RPBE": 0.94}, {"member": "NiSi (Ni site)", "r²SCAN": -0.08, "r²SCAN+rVV10": -0.15, "PBEsol": 0.01, "RPBE": 0.27}, {"member": "NiSi (Si site)", "r²SCAN": 0.59, "r²SCAN+rVV10": 0.62, "PBEsol": 1.07, "RPBE": 0.99}, {"member": "NiSi₂ (Ni site)", "r²SCAN": 0.39, "r²SCAN+rVV10": 0.31, "PBEsol": 0.37, "RPBE": 0.57}, {"member": "NiSi₂ (Si site)", "r²SCAN": -1.0, "r²SCAN+rVV10": -1.02, "PBEsol": -0.58, "RPBE": -0.42}, {"member": "Ni₂Si (Ni site)", "note": "Ni has 2 kinds of site, and its lowest vacancy found is on the Wyckoff site 4c alone, and on another site 4c with the guest, so the binding energy includes that move.", "r²SCAN": 0.13, "r²SCAN+rVV10": 0.11, "PBEsol": 0.36, "RPBE": 0.53}, {"member": "Ni₂Si (Si site)", "r²SCAN": 1.39, "r²SCAN+rVV10": 1.42, "PBEsol": 1.74, "RPBE": 1.63}, {"member": "Ni₃Si (Ni site)", "note": "Its own record lists a doubt.", "r²SCAN": 1.13, "r²SCAN+rVV10": 1.11, "PBEsol": 1.27, "RPBE": 1.34}, {"member": "Ni₃Si (Si site)", "note": "Its own record lists a doubt.", "PBEsol": 3.59, "RPBE": 3.36}, {"member": "ZrSi₂ (Si site)", "note": "Si has 2 kinds of site, and its lowest vacancy found is on the Wyckoff site 4c with or without the guest.", "r²SCAN": -1.72, "r²SCAN+rVV10": -1.72, "PBEsol": -1.13, "RPBE": -1.11}, {"member": "ZrSi₂ (Zr site)", "r²SCAN": 1.53, "r²SCAN+rVV10": 1.52, "PBEsol": 1.7, "RPBE": 1.78}, {"member": "NbSi₂ (Nb site)", "r²SCAN": 1.99, "r²SCAN+rVV10": 1.96, "PBEsol": 1.88, "RPBE": 2.15}, {"member": "NbSi₂ (Si site)", "r²SCAN": 0.38, "r²SCAN+rVV10": 0.38, "PBEsol": 0.71, "RPBE": 0.8}, {"member": "MoSi₂ (Mo site)", "note": "Its own record lists a doubt.", "r²SCAN": 1.76, "r²SCAN+rVV10": 1.73, "PBEsol": 1.68, "RPBE": 1.97}, {"member": "MoSi₂ (Si site)", "note": "Its own record lists a doubt.", "r²SCAN": 1.46, "r²SCAN+rVV10": 1.46, "PBEsol": 1.52, "RPBE": 1.62}, {"member": "Mo₃Si (Mo site)", "r²SCAN": 0.71, "r²SCAN+rVV10": 0.68, "PBEsol": 0.77, "RPBE": 1.01}, {"member": "Mo₃Si (Si site)", "note": "That vacancy isn't a plain one: with the guest a host atom takes another element's site.", "r²SCAN": 2.11, "r²SCAN+rVV10": 2.12, "PBEsol": 2.23, "RPBE": 2.28}, {"member": "CsCl-type RuSi (Ru site)", "r²SCAN": 1.18, "r²SCAN+rVV10": 1.15, "PBEsol": 1.1, "RPBE": 1.46}, {"member": "CsCl-type RuSi (Si site)", "r²SCAN": 0.82, "r²SCAN+rVV10": 0.9, "PBEsol": 1.54, "RPBE": 1.45}, {"member": "RhSi (Rh site)", "r²SCAN": 0.27, "r²SCAN+rVV10": 0.21, "PBEsol": 0.17, "RPBE": 0.59}, {"member": "RhSi (Si site)", "r²SCAN": 1.52, "r²SCAN+rVV10": 1.56, "PBEsol": 1.84, "RPBE": 1.74}, {"member": "Pd₂Si (Pd site)", "note": "Pd has 2 kinds of site, and its lowest vacancy found is on the Wyckoff site 3g with or without the guest. Its own record lists a doubt.", "r²SCAN": -0.15, "r²SCAN+rVV10": -0.06, "PBEsol": 0.45, "RPBE": 0.24}, {"member": "Pd₂Si (Si site)", "note": "Si has 2 kinds of site, and its lowest vacancy found is on the Wyckoff site 2c with or without the guest. That vacancy isn't a plain one: with the guest a host atom leaves its site.", "r²SCAN": 1.12, "r²SCAN+rVV10": 1.22, "PBEsol": 2.03, "RPBE": 1.41}, {"member": "TaSi₂ (Si site)", "r²SCAN": 0.19, "r²SCAN+rVV10": 0.18, "PBEsol": 0.49, "RPBE": 0.57}, {"member": "TaSi₂ (Ta site)", "r²SCAN+rVV10": 1.48, "PBEsol": 1.4, "RPBE": 1.66}, {"member": "WSi₂ (Si site)", "note": "Its own record lists a doubt.", "r²SCAN": 1.29, "r²SCAN+rVV10": 1.29, "PBEsol": 1.4, "RPBE": 1.46}, {"member": "WSi₂ (W site)", "note": "Its own record lists a doubt.", "r²SCAN": 1.13, "r²SCAN+rVV10": 1.09, "PBEsol": 1.09, "RPBE": 1.35}, {"member": "IrSi (Ir site)", "r²SCAN": -0.42, "r²SCAN+rVV10": -0.45, "PBEsol": -0.37, "RPBE": -0.04}, {"member": "IrSi (Si site)", "r²SCAN": 2.39, "r²SCAN+rVV10": 2.42, "PBEsol": 2.53, "RPBE": 2.53}]}, {"quantity": "the static binding energy of an interstitial guest to the vacancy, positive where they attract, in eV", "methods_and_checks": ["Calculated in VASP, in an ideal crystal, at r²SCAN's structures, which began from learned potentials' searches. The other methods are single points. We found no sound measurement for this sort of guest and host, so these values are unchecked."], "members": [{"member": "C49 TiSi₂ (Si site)", "note": "Si has 2 kinds of site, and its lowest vacancy found is on the Wyckoff site 4c with or without the guest.", "r²SCAN": 1.19, "r²SCAN+rVV10": 1.21, "PBEsol": 1.16, "RPBE": 1.21}, {"member": "C49 TiSi₂ (Ti site)", "r²SCAN": 1.04, "r²SCAN+rVV10": 1.05, "PBEsol": 1.04, "RPBE": 1.02}, {"member": "TiSi (Si site)", "r²SCAN": 3.22, "r²SCAN+rVV10": 3.29, "PBEsol": 3.14, "RPBE": 2.95}, {"member": "TiSi (Ti site)", "r²SCAN": 1.0, "r²SCAN+rVV10": 1.03, "PBEsol": 1.0, "RPBE": 0.97}, {"member": "TiSi₂ (Si site)", "r²SCAN": 2.0, "r²SCAN+rVV10": 2.03, "PBEsol": 2.03, "RPBE": 1.93}, {"member": "TiSi₂ (Ti site)", "r²SCAN": 1.61, "r²SCAN+rVV10": 1.62, "PBEsol": 1.5, "RPBE": 1.54}, {"member": "Ti₅Si₃ (Si site)", "note": "The guest is hardly bound, or repelled, at the places tried near that vacancy, and one further off may bind it more.", "r²SCAN": -0.75, "r²SCAN+rVV10": -0.79, "PBEsol": -0.82, "RPBE": -0.6}, {"member": "Ti₅Si₃ (Ti site)", "note": "Ti has 2 kinds of site, and its lowest vacancy found is on the Wyckoff site 4d alone, and on the site 6g with the guest, so the binding energy includes that move. The guest is hardly bound, or repelled, at the places tried near that vacancy, and one further off may bind it more.", "r²SCAN": -0.6, "r²SCAN+rVV10": -0.66, "PBEsol": -0.64, "RPBE": -0.52}, {"member": "VSi₂ (Si site)", "r²SCAN": 1.99, "r²SCAN+rVV10": 2.03, "PBEsol": 1.97, "RPBE": 1.86}, {"member": "VSi₂ (V site)", "r²SCAN": 1.83, "r²SCAN+rVV10": 1.86, "PBEsol": 1.81, "RPBE": 1.75}, {"member": "CoSi (Co site)", "note": "Its own record lists a doubt.", "r²SCAN": 1.71, "r²SCAN+rVV10": 1.76, "PBEsol": 1.75, "RPBE": 1.63}, {"member": "CoSi (Si site)", "note": "Its own record lists a doubt.", "PBEsol": 2.11, "RPBE": 1.91}, {"member": "CoSi₂ (Co site)", "note": "In the lowest interstitial at least one of the host's atoms has left its own site, which may take a high barrier. The values assume that such an atom stays near, though it may go off altogether and leave the guest with a vacancy. Its own record lists a doubt.", "r²SCAN": 1.23, "r²SCAN+rVV10": 1.2, "PBEsol": 1.14, "RPBE": 1.15}, {"member": "CoSi₂ (Si site)", "note": "In the lowest interstitial at least one of the host's atoms has left its own site, which may take a high barrier. The values assume that such an atom stays near, though it may go off altogether and leave the guest with a vacancy. Its own record lists a doubt.", "r²SCAN": 0.42, "r²SCAN+rVV10": 0.42, "PBEsol": 0.52, "RPBE": 0.48}, {"member": "NiSi (Ni site)", "r²SCAN": 2.17, "r²SCAN+rVV10": 2.21, "PBEsol": 2.13, "RPBE": 2.0}, {"member": "NiSi (Si site)", "r²SCAN": 1.09, "r²SCAN+rVV10": 1.14, "PBEsol": 1.1, "RPBE": 0.91}, {"member": "NiSi₂ (Ni site)", "r²SCAN": 1.1, "r²SCAN+rVV10": 1.11, "PBEsol": 1.03, "RPBE": 0.98}, {"member": "NiSi₂ (Si site)", "r²SCAN": 0.24, "r²SCAN+rVV10": 0.27, "PBEsol": 0.39, "RPBE": 0.44}, {"member": "Ni₂Si (Ni site)", "note": "Ni has 2 kinds of site, and its lowest vacancy found is on the Wyckoff site 4c alone, and on another site 4c with the guest, so the binding energy includes that move.", "r²SCAN": 1.12, "r²SCAN+rVV10": 1.1, "PBEsol": 1.01, "RPBE": 1.08}, {"member": "Ni₂Si (Si site)", "r²SCAN": 0.75, "r²SCAN+rVV10": 0.76, "PBEsol": 0.72, "RPBE": 0.65}, {"member": "Ni₃Si (Ni site)", "note": "Its own record lists a doubt.", "r²SCAN": 1.45, "r²SCAN+rVV10": 1.5, "PBEsol": 1.52, "RPBE": 1.39}, {"member": "Ni₃Si (Si site)", "note": "Its own record lists a doubt.", "PBEsol": 1.58, "RPBE": 1.28}, {"member": "ZrSi₂ (Si site)", "note": "Si has 2 kinds of site, and its lowest vacancy found is on the Wyckoff site 4c with or without the guest.", "r²SCAN": 1.1, "r²SCAN+rVV10": 1.14, "PBEsol": 1.27, "RPBE": 1.14}, {"member": "ZrSi₂ (Zr site)", "r²SCAN": 0.67, "r²SCAN+rVV10": 0.7, "PBEsol": 0.84, "RPBE": 0.71}, {"member": "NbSi₂ (Nb site)", "r²SCAN": 1.59, "r²SCAN+rVV10": 1.6, "PBEsol": 1.62, "RPBE": 1.59}, {"member": "NbSi₂ (Si site)", "r²SCAN": 1.64, "r²SCAN+rVV10": 1.68, "PBEsol": 1.71, "RPBE": 1.65}, {"member": "MoSi₂ (Mo site)", "note": "Its own record lists a doubt.", "r²SCAN": 3.42, "r²SCAN+rVV10": 3.44, "PBEsol": 3.11, "RPBE": 3.09}, {"member": "MoSi₂ (Si site)", "note": "Its own record lists a doubt.", "r²SCAN+rVV10": 2.12, "PBEsol": 1.99, "RPBE": 1.96}, {"member": "Mo₃Si (Mo site)", "r²SCAN": 2.12, "r²SCAN+rVV10": 2.18, "PBEsol": 2.13, "RPBE": 2.02}, {"member": "Mo₃Si (Si site)", "note": "That vacancy isn't a plain one: with the guest a host atom takes another element's site.", "r²SCAN": 2.2, "r²SCAN+rVV10": 2.25, "PBEsol": 2.22, "RPBE": 2.18}, {"member": "CsCl-type RuSi (Ru site)", "r²SCAN": 2.47, "r²SCAN+rVV10": 2.56, "PBEsol": 2.55, "RPBE": 2.42}, {"member": "CsCl-type RuSi (Si site)", "r²SCAN": 1.07, "r²SCAN+rVV10": 1.13, "PBEsol": 0.96, "RPBE": 0.99}, {"member": "RhSi (Rh site)", "r²SCAN": 2.93, "r²SCAN+rVV10": 2.98, "PBEsol": 2.97, "RPBE": 2.79}, {"member": "RhSi (Si site)", "r²SCAN": 1.77, "r²SCAN+rVV10": 1.83, "PBEsol": 1.7, "RPBE": 1.67}, {"member": "Pd₂Si (Pd site)", "note": "Pd has 2 kinds of site, and its lowest vacancy found is on the Wyckoff site 3g with or without the guest. Its own record lists a doubt.", "r²SCAN": 1.14, "r²SCAN+rVV10": 1.2, "PBEsol": 1.13, "RPBE": 1.08}, {"member": "Pd₂Si (Si site)", "note": "Si has 2 kinds of site, and its lowest vacancy found is on the Wyckoff site 2c with or without the guest. That vacancy isn't a plain one: with the guest a host atom leaves its site.", "r²SCAN": 0.62, "r²SCAN+rVV10": 0.73, "PBEsol": 0.79, "RPBE": 0.56}, {"member": "TaSi₂ (Si site)", "r²SCAN": 1.67, "r²SCAN+rVV10": 1.71, "PBEsol": 1.73, "RPBE": 1.65}, {"member": "TaSi₂ (Ta site)", "r²SCAN": 1.79, "r²SCAN+rVV10": 1.8, "PBEsol": 1.79, "RPBE": 1.75}, {"member": "WSi₂ (Si site)", "note": "Its own record lists a doubt.", "r²SCAN": 2.1, "r²SCAN+rVV10": 2.13, "PBEsol": 1.98, "RPBE": 1.94}, {"member": "WSi₂ (W site)", "note": "Its own record lists a doubt.", "r²SCAN": 3.56, "r²SCAN+rVV10": 3.59, "PBEsol": 3.19, "RPBE": 3.16}, {"member": "IrSi (Ir site)", "r²SCAN": 2.37, "r²SCAN+rVV10": 2.41, "PBEsol": 2.28, "RPBE": 2.23}, {"member": "IrSi (Si site)", "r²SCAN": 1.21, "r²SCAN+rVV10": 1.27, "PBEsol": 1.2, "RPBE": 1.2}]}]}